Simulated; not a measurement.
{"material": "Cd3In", "structure_type": "space group Pm-3m", "space_group": "Pm-3m (221)", "method": "Plane-wave PAW DFT, on a perfect, fully ordered crystal. r²SCAN, PBEsol and RPBE each relaxed it at 0 K within its space group, and searched its primitive cell for a lower electronic or magnetic state. Each keeps its own lattice. The main method is r²SCAN, whose lattice and moments any further method takes, with no such search. Spin–orbit coupling is left out unless it's named. The values are thermal means at 295 K over the interpolated bands' Fermi surface, of both spins. ρλ is the resistivity times the mean free path if every state has the same path, and at equal specularity and reflection a lower one usually means that walls and grain boundaries cost less. Its mean is that of the mean conductivity. The ballistic conductance is per area of the named plane. Sheets are counted in the double-zone scheme where the space group sticks bands together. These values have no lab check of their own.", "conventional_cell_by_method": {"r²SCAN": {"a_A": 4.4986}, "PBEsol": {"a_A": 4.4498}, "RPBE": {"a_A": 4.6798}}, "primitive_cell_in_r²SCAN": {"vectors_A": [[4.4986, 0.0, 0.0], [0.0, 4.4986, 0.0], [0.0, 0.0, 4.4986]], "fractional_sites": [["Cd", 0.0, 0.5, 0.5], ["Cd", 0.5, 0.0, 0.5], ["Cd", 0.5, 0.5, 0.0], ["In", 0.0, 0.0, 0.0]]}, "doubts": ["Some of these results are doubtful; see the notes after them."], "by_method": {"r²SCAN": {"rho_lambda_1e-16_ohm_m2": 8.59, "ballistic_conductance_1e15_S_m2": {"(001)": 0.883, "(110)": 0.876, "(111)": 0.863, "mean over all planes": 0.873}, "area_of_both_spins_per_A2": 35.6, "mean_speed_1e5_m_s": 15.8, "states_per_eV_and_atom": 0.325}, "PBEsol": {"rho_lambda_1e-16_ohm_m2": 8.35, "ballistic_conductance_1e15_S_m2": {"(001)": 0.908, "(110)": 0.9, "(111)": 0.89, "mean over all planes": 0.898}, "area_of_both_spins_per_A2": 36.6, "mean_speed_1e5_m_s": 15.4, "states_per_eV_and_atom": 0.333}, "RPBE": {"rho_lambda_1e-16_ohm_m2": 9.59, "ballistic_conductance_1e15_S_m2": {"(001)": 0.786, "(110)": 0.782, "(111)": 0.781, "mean over all planes": 0.782}, "area_of_both_spins_per_A2": 31.9, "mean_speed_1e5_m_s": 13.9, "states_per_eV_and_atom": 0.381}, "r²SCAN with spin–orbit coupling": {"rho_lambda_1e-16_ohm_m2": 8.67, "ballistic_conductance_1e15_S_m2": {"(001)": 0.875, "(110)": 0.868, "(111)": 0.856, "mean over all planes": 0.865}, "area_of_both_spins_per_A2": 35.3, "mean_speed_1e5_m_s": 15.7, "states_per_eV_and_atom": 0.325}, "LAK": {"rho_lambda_1e-16_ohm_m2": 8.44, "ballistic_conductance_1e15_S_m2": {"(001)": 0.899, "(110)": 0.893, "(111)": 0.875, "mean over all planes": 0.889}, "area_of_both_spins_per_A2": 36.2, "mean_speed_1e5_m_s": 16.1, "states_per_eV_and_atom": 0.324}, "TASK": {"rho_lambda_1e-16_ohm_m2": 8.59, "ballistic_conductance_1e15_S_m2": {"(001)": 0.881, "(110)": 0.876, "(111)": 0.865, "mean over all planes": 0.873}, "area_of_both_spins_per_A2": 35.6, "mean_speed_1e5_m_s": 17.0, "states_per_eV_and_atom": 0.304}, "HSE06": {"rho_lambda_1e-16_ohm_m2": 8.45, "ballistic_conductance_1e15_S_m2": {"(001)": 0.896, "(110)": 0.891, "(111)": 0.876, "mean over all planes": 0.887}, "area_of_both_spins_per_A2": 36.2, "mean_speed_1e5_m_s": 17.1, "states_per_eV_and_atom": 0.304}}, "mean_rho_lambda": {"range_across_methods_as_percent_of_their_mean": 14.0, "over_copper's_in_the_same_functional": {"r²SCAN": 1.31, "PBEsol": 1.28, "RPBE": 1.39, "r²SCAN with spin–orbit coupling": 1.32, "LAK": 1.28, "TASK": 1.31, "HSE06": 1.28}}, "sheets_in_r²SCAN_at_0_K_with_at_least_1_percent_of_the_area": [{"copies": 1, "form": "closed, around electrons", "percent_of_the_area": 42.0, "mean_speed_1e5_m_s": 16.5}, {"copies": 1, "form": "closed, around electrons", "percent_of_the_area": 23.0, "mean_speed_1e5_m_s": 17.0}, {"copies": 1, "form": "open", "percent_of_the_area": 20.0, "mean_speed_1e5_m_s": 12.9}, {"copies": 1, "form": "closed, around electrons", "percent_of_the_area": 8.2, "mean_speed_1e5_m_s": 16.5}, {"copies": 1, "form": "closed, around electrons", "percent_of_the_area": 3.5, "mean_speed_1e5_m_s": 17.1}, {"copies": 3, "form": "closed, around holes", "percent_of_the_area": 3.3, "mean_speed_1e5_m_s": 13.5}], "percent_of_the_projected_states_within_0.1_eV_of_the_Fermi_level_in_r²SCAN": {"Cd s": 29, "Cd p": 25, "Cd d": 2, "In s": 6, "In p": 38}, "notes_on_the_results": {"doubts": ["In r²SCAN with spin–orbit coupling the program warned that its phonons hadn't converged with their meshes.", "Its lattice has imaginary harmonic phonons at 295 K in r²SCAN and r²SCAN with spin–orbit coupling, of up to 0.46i meV. Whether the real crystal keeps this structure wasn't calculated."]}, "run_times": ["r²SCAN relaxation of the crystal, with a search for lower electronic states, in the DFT code (4 atoms): 62 s on 32 vCPUs (AMD EPYC).", "PBEsol relaxation of the crystal, with a search for lower electronic states, in the DFT code (4 atoms): 11 s on 32 vCPUs (AMD EPYC).", "RPBE relaxation of the crystal, with a search for lower electronic states, in the DFT code (4 atoms): 29 s on 32 vCPUs (Intel Xeon).", "r²SCAN Fermi surface, in the DFT code (4 atoms): 12 s on 16 vCPUs (AMD EPYC 9755).", "PBEsol Fermi surface, in the DFT code (4 atoms): 7 s on 16 vCPUs (Intel Xeon 6975P-C).", "RPBE Fermi surface, in the DFT code (4 atoms): 23 s on 16 vCPUs (Intel Xeon).", "r²SCAN with spin–orbit coupling Fermi surface, in the DFT code (4 atoms): 23 s on 16 vCPUs (Intel Xeon 6975P-C).", "LAK Fermi surface, in the DFT code (4 atoms): 5 s on 16 vCPUs (AMD EPYC 9R45).", "TASK Fermi surface, in the DFT code (4 atoms): 5 s on 16 vCPUs (AMD EPYC 9R45).", "HSE06 Fermi surface, in the DFT code (4 atoms): 15 s on 16 vCPUs (Intel Xeon 6975P-C)."]}